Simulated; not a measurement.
{"series": "Thermal ALD on CoAl(110) with AlCl3 and then H2", "what_changes": "the metal's precursor", "about": "These values are gathered from the members' own records, and the series may have further members that aren't given here. A pair of members is compared in the methods that have both. The methods disagree on it if two put it in opposite orders, each by more than any stated margin, and it's otherwise too close to tell if one is within that margin. Signs are counted likewise. A percentage is null where the mean size is within the margin. Agreement between methods doesn't show that they're right.", "quantities": [{"quantity": "the lowest temperature at which the film grows, limited or not, in K", "methods_and_checks": ["Our own mean-field simulations of thermal ALD on one face of the film, every 25 °C from 50 to 650 °C, with rate constants from plane-wave DFT: rev-vdW-DF2's structures and vibrations, and each functional's single points. Doses are 10 Pa of the precursor for 2 s and 100 Pa of each co-reactant for 10 s. optB88-vdW is close kin to rev-vdW-DF2, and RPBE has no dispersion, which can give a molecule a false barrier to landing. The model has only the film's own surface and buries free carbon only where a quantity says so, so it can miss the decomposition that ends a real window. It assumes that by-products never return, so that an uphill cycle can run, that a dose of Si or B limits itself, and that just one layer of a compound film can react in a cycle, and mixes freely. It also assumes that H and a co-reactant's own species don't crowd the precursor's, though in DFT's layers they do. Many windows rest on that, so a note gives rev-vdW-DF2's value with shared crowding where it differs. Each cycle has its own list of steps, whose choice can change a carbon-bearing precursor's growth hundreds of times, and decide whether there is any. A full layer can jam, since a step's products need their whole size in it, which can give a false lack of growth. Growth can be very sensitive to those sizes: making one residue 7% smaller cut one cycle's a hundredfold, and giving fragments that differ only in H their own sizes, in place of one, moved some onsets by over 200 K, in several functionals alike. Growth counts as the film's where it's near its composition, the precursor doesn't go on depositing with its residues, and no one foreign solid stays favoured, with over one atom a nm² of its foreign elements on the face, through all the doses (in unlimited growth, the precursor's) of the last cycle, or of most of the last ones where they swing. One usually is after some dose, so a real film may be impure. Growth doesn't count as self-limited where a longer dose of the precursor, or of a co-reactant with Al or Zn, was found to raise the deposit steeply, to several layers. All four functionals put every checked deposition from a halide, a carbonyl or RuO4 too far uphill, by about half of its enthalpy's mean size, so a lack of growth, or etching, may be false even where they agree. This model missed our pass mark against published processes (70% of each outcome right, and temperatures within 50 K, better than guessing their median and 75% in order). So did an earlier version, whose cases guided its changes. It ran at its own doses, on flat faces, and is fitted to no case, but wasn't built blind to any. Growth counted, self-limited or not, at any temperature that the paper tried, unless one foreign solid stayed favoured. The figures are rev-vdW-DF2's. Its new cases are too few for a pass. Of 6 processes that grew the metal, it grew it in 3, but all of those are just old cases with one more dose. In 6 that grew an oxide or a nitride, it grew no metal, but nothing else either. For 7 precursors, its temperatures of decomposition were a mean 219 K from the published ones (42% of the absolute temperature; +162 K with its sign), or 120 K (23%; +40 K) if their carbon can become graphite, against 85 K for guessing their median. Many of the published ones are only upper bounds, and one is disputed. On the old cases, which are no test of the changes, it grew the metal in 19 of the 24 that did (RPBE in 4, and rev-vdW-DF2 in 2 if every adsorbate crowds every other), and wrongly in 3 of the 11 that didn't. It was off by 78 K (16%; +58 K) in 18 lowest reported temperatures of growth, against 47 K for guessing, and by 267 K (50%; +255 K) in 8 of decomposition, or 126 K (24%; +37 K) with graphite, against 86 K. Temperatures outside 50 to 650 °C count as those ends, and without graphite 9 of the 15 precursors didn't decompose below 650 °C. Most of the processes that grew the metal burn the ligands of Ru, Rh or Ir, and none confirms the model's growth from a chloride, or of a silicide or an aluminide. The model also missed our pass mark on published processes for Co, Cu, Ni, Pt, W and four nitrides, with no silicide or aluminide among them. They were listed beforehand, but the model was then changed after runs on closely related cycles, and a few weren't calculated. In rev-vdW-DF2 it grew the metal in 13 of 15 that did (7 if every adsorbate crowds every other, and 4 in RPBE), though two of those were only a Cu precursor's own decomposition. The count stayed at 13 until more of nitrogen's steps were added, which made it 14, but that came after these results had been seen, so the gain is no test. It grew the metal in just 2 of 12 more that had been set aside as poorer tests. It grew a conducting nitride in 2 of 10 that did, and only from 450 °C. Of 28 that gave an oxide, another nitride or nothing, it wrongly grew the conductor in 11 (4 with that crowding), and nothing in 14. With O₂ or O₃ as the only co-reactant, all 12 processes of Co, Cu, Ni and W really gave oxides, but it gave the metal in 7. It was off by a mean 122 K (23% of the absolute temperature; +89 K with its sign) in 11 lowest reported temperatures of growth, most of all on the nitrides, against 79 K for guessing their median. In 11 temperatures of decomposition, many only bounds and none on Cu or Ni, it was off by 264 K (51%; +264 K), or 135 K (26%; +84 K) with graphite, against 66 K. Those figures count as 650 °C the 2 that didn't grow below that, and the 7 that didn't decompose (1 with graphite)."], "members": [{"member": "Co(CH2CHCH2)(CO)3", "note": "None up to 923 K in rev-vdW-DF2, r²SCAN+rVV10, optB88-vdW and RPBE. Any metal from the precursor by itself grows at this compound face's rates, though it would soon cover the face, so such growth may be false. The precursor's carbon has no sink in the model's main runs, so any that stays shuts the face, and limits the growth by assumption. A lack of deposition by the precursor alone, or a window's upper end, is therefore no sign that it's stable. In the other limit, if its carbon can also become graphite with no barrier, which may be too easy, the precursor alone first goes on depositing at 150 °C in rev-vdW-DF2. Only bare C atoms and chains become graphite, so any other fragments can jam the face, and delay that by over 100 K."}, {"member": "Co(CO)3(NO)", "note": "None up to 923 K in rev-vdW-DF2, r²SCAN+rVV10, optB88-vdW and RPBE. Any metal from the precursor by itself grows at this compound face's rates, though it would soon cover the face, so such growth may be false. The precursor's carbon has no sink in the model's main runs, so any that stays shuts the face, and limits the growth by assumption. A lack of deposition by the precursor alone, or a window's upper end, is therefore no sign that it's stable. In the other limit, if its carbon can also become graphite with no barrier, which may be too easy, the precursor alone still stops up to 650 °C in rev-vdW-DF2. Other residues, or fragments that don't reach bare C, can still shut the face, so that is no sign of stability either. Growth counts as self-limited at 500 to 525 °C in RPBE, but may not be saturated, since at up to 100 K less the deposit rises steeply with a longer dose. Near or below the simulated amounts of N*, DFT's layers rebuild the face or react, so their saturation is unsure, and a real face may go on reacting."}, {"member": "Co(EtCp)2", "note": "None up to 923 K in rev-vdW-DF2, optB88-vdW and RPBE. The cycles already deposit from 698 K in rev-vdW-DF2 (solid C), and only the favouring of that solid keeps this from counting. How much of it would form wasn't calculated. The precursor's carbon has no sink in the model's main runs, so any that stays shuts the face, and limits the growth by assumption. A lack of deposition by the precursor alone, or a window's upper end, is therefore no sign that it's stable. In the other limit, if its carbon can also become graphite with no barrier, which may be too easy, the precursor alone first goes on depositing at 550 °C in rev-vdW-DF2. Only bare C atoms and chains become graphite, so any other fragments can jam the face, and delay that by over 100 K.", "r²SCAN+rVV10": 848.0}, {"member": "Co(Me-amd)2", "note": "None up to 923 K in rev-vdW-DF2, r²SCAN+rVV10, optB88-vdW and RPBE. The precursor's carbon has no sink in the model's main runs, so any that stays shuts the face, and limits the growth by assumption. A lack of deposition by the precursor alone, or a window's upper end, is therefore no sign that it's stable. In the other limit, if its carbon can also become graphite with no barrier, which may be too easy, the precursor alone first goes on depositing at 150 °C in rev-vdW-DF2. Only bare C atoms and chains become graphite, so any other fragments can jam the face, and delay that by over 100 K. Each functional takes free Co(Me-amd)2 at its own lowest spin, with 1 unpaired electron in rev-vdW-DF2, but 3 in r²SCAN+rVV10. On the face they all began from rev-vdW-DF2's spin, so one that favours another may bind it too weakly, by up to several tenths of an eV."}, {"member": "Co(acac)2", "note": "None up to 923 K in r²SCAN+rVV10, optB88-vdW and RPBE. With shared crowding, none. The precursor's carbon has no sink in the model's main runs, so any that stays shuts the face, and limits the growth by assumption. A lack of deposition by the precursor alone, or a window's upper end, is therefore no sign that it's stable. In the other limit, if its carbon can also become graphite with no barrier, which may be too easy, the precursor alone first goes on depositing at 600 °C in rev-vdW-DF2. Only bare C atoms and chains become graphite, so any other fragments can jam the face, and delay that by over 100 K. Each functional takes free Co(acac)2 at its own lowest spin, with 1 unpaired electron in rev-vdW-DF2, but 3 in r²SCAN+rVV10. On the face they all began from rev-vdW-DF2's spin, so one that favours another may bind it too weakly, by up to several tenths of an eV.", "rev-vdW-DF2": 723.0}, {"member": "Co(acac)3", "note": "None up to 923 K in r²SCAN+rVV10, optB88-vdW and RPBE. With shared crowding, none. The precursor's carbon has no sink in the model's main runs, so any that stays shuts the face, and limits the growth by assumption. A lack of deposition by the precursor alone, or a window's upper end, is therefore no sign that it's stable. In the other limit, if its carbon can also become graphite with no barrier, which may be too easy, the precursor alone first goes on depositing at 550 °C in rev-vdW-DF2. Only bare C atoms and chains become graphite, so any other fragments can jam the face, and delay that by over 100 K.", "rev-vdW-DF2": 698.0}, {"member": "Co(iPr-amd)2", "note": "None up to 923 K in optB88-vdW and RPBE. With shared crowding, none. As the precursor lands, a ligand already lets go of much of its hold on the metal, so its binding includes that, and its first barriers aren't those of the whole molecule. Whether a search finds such a form is partly chance, and can make similar precursors' binding differ by over 2 eV. The precursor's carbon has no sink in the model's main runs, so any that stays shuts the face, and limits the growth by assumption. A lack of deposition by the precursor alone, or a window's upper end, is therefore no sign that it's stable. In the other limit, if its carbon can also become graphite with no barrier, which may be too easy, the precursor alone first goes on depositing at 475 °C in rev-vdW-DF2. Only bare C atoms and chains become graphite, so any other fragments can jam the face, and delay that by over 100 K. Each functional takes free Co(iPr-amd)2 at its own lowest spin, with 1 unpaired electron in rev-vdW-DF2, but 3 in r²SCAN+rVV10 and 3 in RPBE. On the face they all began from rev-vdW-DF2's spin, so one that favours another may bind it too weakly, by up to several tenths of an eV.", "rev-vdW-DF2": 698.0, "r²SCAN+rVV10": 798.0}, {"member": "Co(iPr-dad)2", "note": "None up to 923 K in optB88-vdW and RPBE. With shared crowding, none. The precursor's carbon has no sink in the model's main runs, so any that stays shuts the face, and limits the growth by assumption. A lack of deposition by the precursor alone, or a window's upper end, is therefore no sign that it's stable. In the other limit, if its carbon can also become graphite with no barrier, which may be too easy, the precursor alone first goes on depositing at 475 °C in rev-vdW-DF2. Only bare C atoms and chains become graphite, so any other fragments can jam the face, and delay that by over 100 K.", "rev-vdW-DF2": 698.0, "r²SCAN+rVV10": 823.0}, {"member": "Co(tmeda)Cl2", "note": "None up to 923 K in rev-vdW-DF2, optB88-vdW and RPBE. The precursor's carbon has no sink in the model's main runs, so any that stays shuts the face, and limits the growth by assumption. A lack of deposition by the precursor alone, or a window's upper end, is therefore no sign that it's stable. In the other limit, if its carbon can also become graphite with no barrier, which may be too easy, the precursor alone first goes on depositing at 500 °C in rev-vdW-DF2. Only bare C atoms and chains become graphite, so any other fragments can jam the face, and delay that by over 100 K.", "r²SCAN+rVV10": 923.0}, {"member": "Co2(CO)8", "note": "None up to 923 K in rev-vdW-DF2, r²SCAN+rVV10, optB88-vdW and RPBE. Any metal from the precursor by itself grows at this compound face's rates, though it would soon cover the face, so such growth may be false. The precursor's carbon has no sink in the model's main runs, so any that stays shuts the face, and limits the growth by assumption. A lack of deposition by the precursor alone, or a window's upper end, is therefore no sign that it's stable. In the other limit, if its carbon can also become graphite with no barrier, which may be too easy, the precursor alone first goes on depositing at 75 °C in rev-vdW-DF2. Only bare C atoms and chains become graphite, so any other fragments can jam the face, and delay that by over 100 K."}, {"member": "CoCl2", "note": "None up to 923 K in rev-vdW-DF2, r²SCAN+rVV10, optB88-vdW and RPBE. For this halide the functionals may err downhill. rev-vdW-DF2's enthalpy of 1/2 [CoCl2]2(g) → Co(s) + Cl2(g) at 25 °C is 0.99 eV, 40% under ωB97M-V's 1.66 (which uses the metal's measured sublimation), and optB88-vdW's is near it. So their growth, above all by the precursor alone, may be false or begin too cold. Any metal from the precursor by itself grows at this compound face's rates, though it would soon cover the face, so such growth may be false. In rev-vdW-DF2 CoCl2's dose is over 10,000 times its vapour pressure at 50 to 225 °C, so it would probably just condense there. The model doesn't let it, so any growth there may be false. Near or below the simulated amounts of Cl*, DFT's layers rebuild the face or react, so their saturation is unsure, and a real face may go on reacting."}, {"member": "CoCp(CO)2", "note": "None up to 923 K in rev-vdW-DF2, r²SCAN+rVV10, optB88-vdW and RPBE. The precursor's carbon has no sink in the model's main runs, so any that stays shuts the face, and limits the growth by assumption. A lack of deposition by the precursor alone, or a window's upper end, is therefore no sign that it's stable. In the other limit, if its carbon can also become graphite with no barrier, which may be too easy, the precursor alone first goes on depositing at 350 °C in rev-vdW-DF2. Only bare C atoms and chains become graphite, so any other fragments can jam the face, and delay that by over 100 K. At 325 °C in r²SCAN+rVV10; 400 °C in optB88-vdW the cycles don't settle, but swing, and their mean is given. Such swings need the model's uniform layer, and may not be real."}, {"member": "CoCp2", "note": "None up to 923 K in rev-vdW-DF2, r²SCAN+rVV10, optB88-vdW and RPBE. The precursor's carbon has no sink in the model's main runs, so any that stays shuts the face, and limits the growth by assumption. A lack of deposition by the precursor alone, or a window's upper end, is therefore no sign that it's stable. In the other limit, if its carbon can also become graphite with no barrier, which may be too easy, the precursor alone first goes on depositing at 325 °C in rev-vdW-DF2. Only bare C atoms and chains become graphite, so any other fragments can jam the face, and delay that by over 100 K."}, {"member": "CoH(PF3)4", "note": "None up to 923 K in rev-vdW-DF2, r²SCAN+rVV10, optB88-vdW and RPBE. Any metal from the precursor by itself grows at this compound face's rates, though it would soon cover the face, so such growth may be false. AlCl2F or AlF leaves as fast as its vapour pressure in the model allows at 275 °C in rev-vdW-DF2; 175 °C in r²SCAN+rVV10; 150 °C in optB88-vdW. That rate is an upper bound, and the pressure can be several powers of ten off, so any etching, onset or end of growth there is unsure."}], "agreement": {"margin": 25.0, "rev-vdW-DF2 against r²SCAN+rVV10": {"on_each_member's_sign": {"agree": 2, "disagree": 0}, "on_each_pair's_order": {"agree": 0, "disagree": 0, "too_close_to_tell": 1}, "mean_difference": -112.0, "mean_absolute_difference_as_percent_of_the_mean_size": 13.9, "mean_absolute_difference_in_changes_between_members_as_percent_of_their_mean_size": null}}}, {"quantity": "the lowest temperature at which the precursor by itself goes on depositing its metal, or a carbide, nitride, oxide or phosphide of it, in K", "methods_and_checks": ["Our own mean-field simulations of thermal ALD on one face of the film, every 25 °C from 50 to 650 °C, with rate constants from plane-wave DFT: rev-vdW-DF2's structures and vibrations, and each functional's single points. Doses are 10 Pa of the precursor for 2 s and 100 Pa of each co-reactant for 10 s. optB88-vdW is close kin to rev-vdW-DF2, and RPBE has no dispersion, which can give a molecule a false barrier to landing. The model has only the film's own surface and buries free carbon only where a quantity says so, so it can miss the decomposition that ends a real window. It assumes that by-products never return, so that an uphill cycle can run, that a dose of Si or B limits itself, and that just one layer of a compound film can react in a cycle, and mixes freely. It also assumes that H and a co-reactant's own species don't crowd the precursor's, though in DFT's layers they do. Many windows rest on that, so a note gives rev-vdW-DF2's value with shared crowding where it differs. Each cycle has its own list of steps, whose choice can change a carbon-bearing precursor's growth hundreds of times, and decide whether there is any. A full layer can jam, since a step's products need their whole size in it, which can give a false lack of growth. Growth can be very sensitive to those sizes: making one residue 7% smaller cut one cycle's a hundredfold, and giving fragments that differ only in H their own sizes, in place of one, moved some onsets by over 200 K, in several functionals alike. Growth counts as the film's where it's near its composition, the precursor doesn't go on depositing with its residues, and no one foreign solid stays favoured, with over one atom a nm² of its foreign elements on the face, through all the doses (in unlimited growth, the precursor's) of the last cycle, or of most of the last ones where they swing. One usually is after some dose, so a real film may be impure. Growth doesn't count as self-limited where a longer dose of the precursor, or of a co-reactant with Al or Zn, was found to raise the deposit steeply, to several layers. All four functionals put every checked deposition from a halide, a carbonyl or RuO4 too far uphill, by about half of its enthalpy's mean size, so a lack of growth, or etching, may be false even where they agree. This model missed our pass mark against published processes (70% of each outcome right, and temperatures within 50 K, better than guessing their median and 75% in order). So did an earlier version, whose cases guided its changes. It ran at its own doses, on flat faces, and is fitted to no case, but wasn't built blind to any. Growth counted, self-limited or not, at any temperature that the paper tried, unless one foreign solid stayed favoured. The figures are rev-vdW-DF2's. Its new cases are too few for a pass. Of 6 processes that grew the metal, it grew it in 3, but all of those are just old cases with one more dose. In 6 that grew an oxide or a nitride, it grew no metal, but nothing else either. For 7 precursors, its temperatures of decomposition were a mean 219 K from the published ones (42% of the absolute temperature; +162 K with its sign), or 120 K (23%; +40 K) if their carbon can become graphite, against 85 K for guessing their median. Many of the published ones are only upper bounds, and one is disputed. On the old cases, which are no test of the changes, it grew the metal in 19 of the 24 that did (RPBE in 4, and rev-vdW-DF2 in 2 if every adsorbate crowds every other), and wrongly in 3 of the 11 that didn't. It was off by 78 K (16%; +58 K) in 18 lowest reported temperatures of growth, against 47 K for guessing, and by 267 K (50%; +255 K) in 8 of decomposition, or 126 K (24%; +37 K) with graphite, against 86 K. Temperatures outside 50 to 650 °C count as those ends, and without graphite 9 of the 15 precursors didn't decompose below 650 °C. Most of the processes that grew the metal burn the ligands of Ru, Rh or Ir, and none confirms the model's growth from a chloride, or of a silicide or an aluminide. The model also missed our pass mark on published processes for Co, Cu, Ni, Pt, W and four nitrides, with no silicide or aluminide among them. They were listed beforehand, but the model was then changed after runs on closely related cycles, and a few weren't calculated. In rev-vdW-DF2 it grew the metal in 13 of 15 that did (7 if every adsorbate crowds every other, and 4 in RPBE), though two of those were only a Cu precursor's own decomposition. The count stayed at 13 until more of nitrogen's steps were added, which made it 14, but that came after these results had been seen, so the gain is no test. It grew the metal in just 2 of 12 more that had been set aside as poorer tests. It grew a conducting nitride in 2 of 10 that did, and only from 450 °C. Of 28 that gave an oxide, another nitride or nothing, it wrongly grew the conductor in 11 (4 with that crowding), and nothing in 14. With O₂ or O₃ as the only co-reactant, all 12 processes of Co, Cu, Ni and W really gave oxides, but it gave the metal in 7. It was off by a mean 122 K (23% of the absolute temperature; +89 K with its sign) in 11 lowest reported temperatures of growth, most of all on the nitrides, against 79 K for guessing their median. In 11 temperatures of decomposition, many only bounds and none on Cu or Ni, it was off by 264 K (51%; +264 K), or 135 K (26%; +84 K) with graphite, against 66 K. Those figures count as 650 °C the 2 that didn't grow below that, and the 7 that didn't decompose (1 with graphite)."], "members": [{"member": "Co(CH2CHCH2)(CO)3", "note": "No temperature can be given in RPBE. With shared crowding, 448 K. Any metal from the precursor by itself grows at this compound face's rates, though it would soon cover the face, so such growth may be false. The precursor's carbon has no sink in the model's main runs, so any that stays shuts the face, and limits the growth by assumption. A lack of deposition by the precursor alone, or a window's upper end, is therefore no sign that it's stable. In the other limit, if its carbon can also become graphite with no barrier, which may be too easy, the precursor alone first goes on depositing at 150 °C in rev-vdW-DF2. Only bare C atoms and chains become graphite, so any other fragments can jam the face, and delay that by over 100 K.", "rev-vdW-DF2": 423.0, "r²SCAN+rVV10": 498.0, "optB88-vdW": 398.0}, {"member": "Co(CO)3(NO)", "note": "No temperature can be given in rev-vdW-DF2, r²SCAN+rVV10 and optB88-vdW. Any metal from the precursor by itself grows at this compound face's rates, though it would soon cover the face, so such growth may be false. The precursor's carbon has no sink in the model's main runs, so any that stays shuts the face, and limits the growth by assumption. A lack of deposition by the precursor alone, or a window's upper end, is therefore no sign that it's stable. In the other limit, if its carbon can also become graphite with no barrier, which may be too easy, the precursor alone still stops up to 650 °C in rev-vdW-DF2. Other residues, or fragments that don't reach bare C, can still shut the face, so that is no sign of stability either. Near or below the simulated amounts of N*, DFT's layers rebuild the face or react, so their saturation is unsure, and a real face may go on reacting.", "RPBE": 848.0}, {"member": "Co(EtCp)2", "note": "No temperature can be given in rev-vdW-DF2, r²SCAN+rVV10, optB88-vdW and RPBE. The precursor's carbon has no sink in the model's main runs, so any that stays shuts the face, and limits the growth by assumption. A lack of deposition by the precursor alone, or a window's upper end, is therefore no sign that it's stable. In the other limit, if its carbon can also become graphite with no barrier, which may be too easy, the precursor alone first goes on depositing at 550 °C in rev-vdW-DF2. Only bare C atoms and chains become graphite, so any other fragments can jam the face, and delay that by over 100 K."}, {"member": "Co(Me-amd)2", "note": "No temperature can be given in rev-vdW-DF2, r²SCAN+rVV10, optB88-vdW and RPBE. The precursor's carbon has no sink in the model's main runs, so any that stays shuts the face, and limits the growth by assumption. A lack of deposition by the precursor alone, or a window's upper end, is therefore no sign that it's stable. In the other limit, if its carbon can also become graphite with no barrier, which may be too easy, the precursor alone first goes on depositing at 150 °C in rev-vdW-DF2. Only bare C atoms and chains become graphite, so any other fragments can jam the face, and delay that by over 100 K. Each functional takes free Co(Me-amd)2 at its own lowest spin, with 1 unpaired electron in rev-vdW-DF2, but 3 in r²SCAN+rVV10. On the face they all began from rev-vdW-DF2's spin, so one that favours another may bind it too weakly, by up to several tenths of an eV."}, {"member": "Co(acac)2", "note": "No temperature can be given in rev-vdW-DF2, r²SCAN+rVV10, optB88-vdW and RPBE. The precursor's carbon has no sink in the model's main runs, so any that stays shuts the face, and limits the growth by assumption. A lack of deposition by the precursor alone, or a window's upper end, is therefore no sign that it's stable. In the other limit, if its carbon can also become graphite with no barrier, which may be too easy, the precursor alone first goes on depositing at 600 °C in rev-vdW-DF2. Only bare C atoms and chains become graphite, so any other fragments can jam the face, and delay that by over 100 K. Each functional takes free Co(acac)2 at its own lowest spin, with 1 unpaired electron in rev-vdW-DF2, but 3 in r²SCAN+rVV10. On the face they all began from rev-vdW-DF2's spin, so one that favours another may bind it too weakly, by up to several tenths of an eV."}, {"member": "Co(acac)3", "note": "No temperature can be given in rev-vdW-DF2, r²SCAN+rVV10, optB88-vdW and RPBE. The precursor's carbon has no sink in the model's main runs, so any that stays shuts the face, and limits the growth by assumption. A lack of deposition by the precursor alone, or a window's upper end, is therefore no sign that it's stable. In the other limit, if its carbon can also become graphite with no barrier, which may be too easy, the precursor alone first goes on depositing at 550 °C in rev-vdW-DF2. Only bare C atoms and chains become graphite, so any other fragments can jam the face, and delay that by over 100 K."}, {"member": "Co(iPr-amd)2", "note": "No temperature can be given in rev-vdW-DF2, r²SCAN+rVV10, optB88-vdW and RPBE. As the precursor lands, a ligand already lets go of much of its hold on the metal, so its binding includes that, and its first barriers aren't those of the whole molecule. Whether a search finds such a form is partly chance, and can make similar precursors' binding differ by over 2 eV. The precursor's carbon has no sink in the model's main runs, so any that stays shuts the face, and limits the growth by assumption. A lack of deposition by the precursor alone, or a window's upper end, is therefore no sign that it's stable. In the other limit, if its carbon can also become graphite with no barrier, which may be too easy, the precursor alone first goes on depositing at 475 °C in rev-vdW-DF2. Only bare C atoms and chains become graphite, so any other fragments can jam the face, and delay that by over 100 K. Each functional takes free Co(iPr-amd)2 at its own lowest spin, with 1 unpaired electron in rev-vdW-DF2, but 3 in r²SCAN+rVV10 and 3 in RPBE. On the face they all began from rev-vdW-DF2's spin, so one that favours another may bind it too weakly, by up to several tenths of an eV."}, {"member": "Co(iPr-dad)2", "note": "No temperature can be given in rev-vdW-DF2, r²SCAN+rVV10, optB88-vdW and RPBE. The precursor's carbon has no sink in the model's main runs, so any that stays shuts the face, and limits the growth by assumption. A lack of deposition by the precursor alone, or a window's upper end, is therefore no sign that it's stable. In the other limit, if its carbon can also become graphite with no barrier, which may be too easy, the precursor alone first goes on depositing at 475 °C in rev-vdW-DF2. Only bare C atoms and chains become graphite, so any other fragments can jam the face, and delay that by over 100 K."}, {"member": "Co(tmeda)Cl2", "note": "No temperature can be given in rev-vdW-DF2, r²SCAN+rVV10, optB88-vdW and RPBE. The precursor's carbon has no sink in the model's main runs, so any that stays shuts the face, and limits the growth by assumption. A lack of deposition by the precursor alone, or a window's upper end, is therefore no sign that it's stable. In the other limit, if its carbon can also become graphite with no barrier, which may be too easy, the precursor alone first goes on depositing at 500 °C in rev-vdW-DF2. Only bare C atoms and chains become graphite, so any other fragments can jam the face, and delay that by over 100 K."}, {"member": "Co2(CO)8", "note": "Perhaps lower in optB88-vdW and RPBE. Any metal from the precursor by itself grows at this compound face's rates, though it would soon cover the face, so such growth may be false. The precursor's carbon has no sink in the model's main runs, so any that stays shuts the face, and limits the growth by assumption. A lack of deposition by the precursor alone, or a window's upper end, is therefore no sign that it's stable. In the other limit, if its carbon can also become graphite with no barrier, which may be too easy, the precursor alone first goes on depositing at 75 °C in rev-vdW-DF2. Only bare C atoms and chains become graphite, so any other fragments can jam the face, and delay that by over 100 K.", "rev-vdW-DF2": 348.0, "r²SCAN+rVV10": 373.0, "optB88-vdW": 323.0, "RPBE": 323.0}, {"member": "CoCl2", "note": "None up to 923 K in r²SCAN+rVV10 and RPBE. For this halide the functionals may err downhill. rev-vdW-DF2's enthalpy of 1/2 [CoCl2]2(g) → Co(s) + Cl2(g) at 25 °C is 0.99 eV, 40% under ωB97M-V's 1.66 (which uses the metal's measured sublimation), and optB88-vdW's is near it. So their growth, above all by the precursor alone, may be false or begin too cold. Any metal from the precursor by itself grows at this compound face's rates, though it would soon cover the face, so such growth may be false. In rev-vdW-DF2 CoCl2's dose is over 10,000 times its vapour pressure at 50 to 225 °C, so it would probably just condense there. The model doesn't let it, so any growth there may be false. Near or below the simulated amounts of Cl*, DFT's layers rebuild the face or react, so their saturation is unsure, and a real face may go on reacting.", "rev-vdW-DF2": 573.0, "optB88-vdW": 598.0}, {"member": "CoCp(CO)2", "note": "No temperature can be given in rev-vdW-DF2, r²SCAN+rVV10, optB88-vdW and RPBE. The precursor's carbon has no sink in the model's main runs, so any that stays shuts the face, and limits the growth by assumption. A lack of deposition by the precursor alone, or a window's upper end, is therefore no sign that it's stable. In the other limit, if its carbon can also become graphite with no barrier, which may be too easy, the precursor alone first goes on depositing at 350 °C in rev-vdW-DF2. Only bare C atoms and chains become graphite, so any other fragments can jam the face, and delay that by over 100 K."}, {"member": "CoCp2", "note": "No temperature can be given in rev-vdW-DF2, r²SCAN+rVV10, optB88-vdW and RPBE. The precursor's carbon has no sink in the model's main runs, so any that stays shuts the face, and limits the growth by assumption. A lack of deposition by the precursor alone, or a window's upper end, is therefore no sign that it's stable. In the other limit, if its carbon can also become graphite with no barrier, which may be too easy, the precursor alone first goes on depositing at 325 °C in rev-vdW-DF2. Only bare C atoms and chains become graphite, so any other fragments can jam the face, and delay that by over 100 K."}, {"member": "CoH(PF3)4", "note": "None up to 923 K in RPBE. Any metal from the precursor by itself grows at this compound face's rates, though it would soon cover the face, so such growth may be false. AlF leaves as fast as its vapour pressure in the model allows at 275 °C in rev-vdW-DF2. That rate is an upper bound, and the pressure can be several powers of ten off, so any etching, onset or end of growth there is unsure.", "rev-vdW-DF2": 773.0, "r²SCAN+rVV10": 898.0, "optB88-vdW": 723.0}], "agreement": {"margin": 25.0, "all methods but RPBE": {"on_each_member's_sign": {"agree": 4, "disagree": 0}, "on_each_pair's_order": {"agree": 6, "disagree": 0}}, "all methods": {"on_each_member's_sign": {"agree": 4, "disagree": 0}, "on_each_pair's_order": {"agree": 6, "disagree": 0}}, "optB88-vdW against rev-vdW-DF2": {"on_each_member's_sign": {"agree": 4, "disagree": 0}, "on_each_pair's_order": {"agree": 6, "disagree": 0}, "mean_difference": -18.8, "mean_absolute_difference_as_percent_of_the_mean_size": 5.9, "mean_absolute_difference_in_changes_between_members_as_percent_of_their_mean_size": 15.8}, "r²SCAN+rVV10 against rev-vdW-DF2": {"on_each_member's_sign": {"agree": 3, "disagree": 0}, "on_each_pair's_order": {"agree": 3, "disagree": 0}, "mean_difference": 75.0, "mean_absolute_difference_as_percent_of_the_mean_size": 14.6, "mean_absolute_difference_in_changes_between_members_as_percent_of_their_mean_size": 23.5}}}, {"quantity": "the lowest temperature at which one dose of the precursor by itself leaves a C atom a nm² in broken ligands, in K", "methods_and_checks": ["Our own mean-field simulations of thermal ALD on one face of the film, every 25 °C from 50 to 650 °C, with rate constants from plane-wave DFT: rev-vdW-DF2's structures and vibrations, and each functional's single points. Doses are 10 Pa of the precursor for 2 s and 100 Pa of each co-reactant for 10 s. optB88-vdW is close kin to rev-vdW-DF2, and RPBE has no dispersion, which can give a molecule a false barrier to landing. The model has only the film's own surface and buries free carbon only where a quantity says so, so it can miss the decomposition that ends a real window. It assumes that by-products never return, so that an uphill cycle can run, that a dose of Si or B limits itself, and that just one layer of a compound film can react in a cycle, and mixes freely. It also assumes that H and a co-reactant's own species don't crowd the precursor's, though in DFT's layers they do. Many windows rest on that, so a note gives rev-vdW-DF2's value with shared crowding where it differs. Each cycle has its own list of steps, whose choice can change a carbon-bearing precursor's growth hundreds of times, and decide whether there is any. A full layer can jam, since a step's products need their whole size in it, which can give a false lack of growth. Growth can be very sensitive to those sizes: making one residue 7% smaller cut one cycle's a hundredfold, and giving fragments that differ only in H their own sizes, in place of one, moved some onsets by over 200 K, in several functionals alike. Growth counts as the film's where it's near its composition, the precursor doesn't go on depositing with its residues, and no one foreign solid stays favoured, with over one atom a nm² of its foreign elements on the face, through all the doses (in unlimited growth, the precursor's) of the last cycle, or of most of the last ones where they swing. One usually is after some dose, so a real film may be impure. Growth doesn't count as self-limited where a longer dose of the precursor, or of a co-reactant with Al or Zn, was found to raise the deposit steeply, to several layers. All four functionals put every checked deposition from a halide, a carbonyl or RuO4 too far uphill, by about half of its enthalpy's mean size, so a lack of growth, or etching, may be false even where they agree. This model missed our pass mark against published processes (70% of each outcome right, and temperatures within 50 K, better than guessing their median and 75% in order). So did an earlier version, whose cases guided its changes. It ran at its own doses, on flat faces, and is fitted to no case, but wasn't built blind to any. Growth counted, self-limited or not, at any temperature that the paper tried, unless one foreign solid stayed favoured. The figures are rev-vdW-DF2's. Its new cases are too few for a pass. Of 6 processes that grew the metal, it grew it in 3, but all of those are just old cases with one more dose. In 6 that grew an oxide or a nitride, it grew no metal, but nothing else either. For 7 precursors, its temperatures of decomposition were a mean 219 K from the published ones (42% of the absolute temperature; +162 K with its sign), or 120 K (23%; +40 K) if their carbon can become graphite, against 85 K for guessing their median. Many of the published ones are only upper bounds, and one is disputed. On the old cases, which are no test of the changes, it grew the metal in 19 of the 24 that did (RPBE in 4, and rev-vdW-DF2 in 2 if every adsorbate crowds every other), and wrongly in 3 of the 11 that didn't. It was off by 78 K (16%; +58 K) in 18 lowest reported temperatures of growth, against 47 K for guessing, and by 267 K (50%; +255 K) in 8 of decomposition, or 126 K (24%; +37 K) with graphite, against 86 K. Temperatures outside 50 to 650 °C count as those ends, and without graphite 9 of the 15 precursors didn't decompose below 650 °C. Most of the processes that grew the metal burn the ligands of Ru, Rh or Ir, and none confirms the model's growth from a chloride, or of a silicide or an aluminide. The model also missed our pass mark on published processes for Co, Cu, Ni, Pt, W and four nitrides, with no silicide or aluminide among them. They were listed beforehand, but the model was then changed after runs on closely related cycles, and a few weren't calculated. In rev-vdW-DF2 it grew the metal in 13 of 15 that did (7 if every adsorbate crowds every other, and 4 in RPBE), though two of those were only a Cu precursor's own decomposition. The count stayed at 13 until more of nitrogen's steps were added, which made it 14, but that came after these results had been seen, so the gain is no test. It grew the metal in just 2 of 12 more that had been set aside as poorer tests. It grew a conducting nitride in 2 of 10 that did, and only from 450 °C. Of 28 that gave an oxide, another nitride or nothing, it wrongly grew the conductor in 11 (4 with that crowding), and nothing in 14. With O₂ or O₃ as the only co-reactant, all 12 processes of Co, Cu, Ni and W really gave oxides, but it gave the metal in 7. It was off by a mean 122 K (23% of the absolute temperature; +89 K with its sign) in 11 lowest reported temperatures of growth, most of all on the nitrides, against 79 K for guessing their median. In 11 temperatures of decomposition, many only bounds and none on Cu or Ni, it was off by 264 K (51%; +264 K), or 135 K (26%; +84 K) with graphite, against 66 K. Those figures count as 650 °C the 2 that didn't grow below that, and the 7 that didn't decompose (1 with graphite)."], "members": [{"member": "Co(CH2CHCH2)(CO)3", "note": "None up to 923 K in RPBE. Perhaps lower in rev-vdW-DF2, r²SCAN+rVV10 and optB88-vdW. Any metal from the precursor by itself grows at this compound face's rates, though it would soon cover the face, so such growth may be false. The precursor's carbon has no sink in the model's main runs, so any that stays shuts the face, and limits the growth by assumption. A lack of deposition by the precursor alone, or a window's upper end, is therefore no sign that it's stable. In the other limit, if its carbon can also become graphite with no barrier, which may be too easy, the precursor alone first goes on depositing at 150 °C in rev-vdW-DF2. Only bare C atoms and chains become graphite, so any other fragments can jam the face, and delay that by over 100 K.", "rev-vdW-DF2": 323.0, "r²SCAN+rVV10": 323.0, "optB88-vdW": 323.0}, {"member": "Co(CO)3(NO)", "note": "None up to 923 K in rev-vdW-DF2, r²SCAN+rVV10, optB88-vdW and RPBE. Any metal from the precursor by itself grows at this compound face's rates, though it would soon cover the face, so such growth may be false. The precursor's carbon has no sink in the model's main runs, so any that stays shuts the face, and limits the growth by assumption. A lack of deposition by the precursor alone, or a window's upper end, is therefore no sign that it's stable. In the other limit, if its carbon can also become graphite with no barrier, which may be too easy, the precursor alone still stops up to 650 °C in rev-vdW-DF2. Other residues, or fragments that don't reach bare C, can still shut the face, so that is no sign of stability either. Near or below the simulated amounts of N*, DFT's layers rebuild the face or react, so their saturation is unsure, and a real face may go on reacting."}, {"member": "Co(EtCp)2", "note": "None up to 923 K in RPBE. Perhaps lower in rev-vdW-DF2, r²SCAN+rVV10 and optB88-vdW. The precursor's carbon has no sink in the model's main runs, so any that stays shuts the face, and limits the growth by assumption. A lack of deposition by the precursor alone, or a window's upper end, is therefore no sign that it's stable. In the other limit, if its carbon can also become graphite with no barrier, which may be too easy, the precursor alone first goes on depositing at 550 °C in rev-vdW-DF2. Only bare C atoms and chains become graphite, so any other fragments can jam the face, and delay that by over 100 K.", "rev-vdW-DF2": 323.0, "r²SCAN+rVV10": 323.0, "optB88-vdW": 323.0}, {"member": "Co(Me-amd)2", "note": "Perhaps lower in rev-vdW-DF2, r²SCAN+rVV10, optB88-vdW and RPBE. The precursor's carbon has no sink in the model's main runs, so any that stays shuts the face, and limits the growth by assumption. A lack of deposition by the precursor alone, or a window's upper end, is therefore no sign that it's stable. In the other limit, if its carbon can also become graphite with no barrier, which may be too easy, the precursor alone first goes on depositing at 150 °C in rev-vdW-DF2. Only bare C atoms and chains become graphite, so any other fragments can jam the face, and delay that by over 100 K. Each functional takes free Co(Me-amd)2 at its own lowest spin, with 1 unpaired electron in rev-vdW-DF2, but 3 in r²SCAN+rVV10. On the face they all began from rev-vdW-DF2's spin, so one that favours another may bind it too weakly, by up to several tenths of an eV.", "rev-vdW-DF2": 323.0, "r²SCAN+rVV10": 323.0, "optB88-vdW": 323.0, "RPBE": 323.0}, {"member": "Co(acac)2", "note": "None up to 923 K in RPBE. Perhaps lower in rev-vdW-DF2, r²SCAN+rVV10 and optB88-vdW. The precursor's carbon has no sink in the model's main runs, so any that stays shuts the face, and limits the growth by assumption. A lack of deposition by the precursor alone, or a window's upper end, is therefore no sign that it's stable. In the other limit, if its carbon can also become graphite with no barrier, which may be too easy, the precursor alone first goes on depositing at 600 °C in rev-vdW-DF2. Only bare C atoms and chains become graphite, so any other fragments can jam the face, and delay that by over 100 K. Each functional takes free Co(acac)2 at its own lowest spin, with 1 unpaired electron in rev-vdW-DF2, but 3 in r²SCAN+rVV10. On the face they all began from rev-vdW-DF2's spin, so one that favours another may bind it too weakly, by up to several tenths of an eV.", "rev-vdW-DF2": 323.0, "r²SCAN+rVV10": 323.0, "optB88-vdW": 323.0}, {"member": "Co(acac)3", "note": "None up to 923 K in RPBE. Perhaps lower in rev-vdW-DF2, r²SCAN+rVV10 and optB88-vdW. The precursor's carbon has no sink in the model's main runs, so any that stays shuts the face, and limits the growth by assumption. A lack of deposition by the precursor alone, or a window's upper end, is therefore no sign that it's stable. In the other limit, if its carbon can also become graphite with no barrier, which may be too easy, the precursor alone first goes on depositing at 550 °C in rev-vdW-DF2. Only bare C atoms and chains become graphite, so any other fragments can jam the face, and delay that by over 100 K.", "rev-vdW-DF2": 323.0, "r²SCAN+rVV10": 323.0, "optB88-vdW": 323.0}, {"member": "Co(iPr-amd)2", "note": "None up to 923 K in RPBE. Perhaps lower in rev-vdW-DF2, r²SCAN+rVV10 and optB88-vdW. As the precursor lands, a ligand already lets go of much of its hold on the metal, so its binding includes that, and its first barriers aren't those of the whole molecule. Whether a search finds such a form is partly chance, and can make similar precursors' binding differ by over 2 eV. The precursor's carbon has no sink in the model's main runs, so any that stays shuts the face, and limits the growth by assumption. A lack of deposition by the precursor alone, or a window's upper end, is therefore no sign that it's stable. In the other limit, if its carbon can also become graphite with no barrier, which may be too easy, the precursor alone first goes on depositing at 475 °C in rev-vdW-DF2. Only bare C atoms and chains become graphite, so any other fragments can jam the face, and delay that by over 100 K. Each functional takes free Co(iPr-amd)2 at its own lowest spin, with 1 unpaired electron in rev-vdW-DF2, but 3 in r²SCAN+rVV10 and 3 in RPBE. On the face they all began from rev-vdW-DF2's spin, so one that favours another may bind it too weakly, by up to several tenths of an eV.", "rev-vdW-DF2": 323.0, "r²SCAN+rVV10": 323.0, "optB88-vdW": 323.0}, {"member": "Co(iPr-dad)2", "note": "None up to 923 K in RPBE. Perhaps lower in rev-vdW-DF2, r²SCAN+rVV10 and optB88-vdW. The precursor's carbon has no sink in the model's main runs, so any that stays shuts the face, and limits the growth by assumption. A lack of deposition by the precursor alone, or a window's upper end, is therefore no sign that it's stable. In the other limit, if its carbon can also become graphite with no barrier, which may be too easy, the precursor alone first goes on depositing at 475 °C in rev-vdW-DF2. Only bare C atoms and chains become graphite, so any other fragments can jam the face, and delay that by over 100 K.", "rev-vdW-DF2": 323.0, "r²SCAN+rVV10": 323.0, "optB88-vdW": 323.0}, {"member": "Co(tmeda)Cl2", "note": "None up to 923 K in RPBE. Perhaps lower in rev-vdW-DF2, r²SCAN+rVV10 and optB88-vdW. The precursor's carbon has no sink in the model's main runs, so any that stays shuts the face, and limits the growth by assumption. A lack of deposition by the precursor alone, or a window's upper end, is therefore no sign that it's stable. In the other limit, if its carbon can also become graphite with no barrier, which may be too easy, the precursor alone first goes on depositing at 500 °C in rev-vdW-DF2. Only bare C atoms and chains become graphite, so any other fragments can jam the face, and delay that by over 100 K.", "rev-vdW-DF2": 323.0, "r²SCAN+rVV10": 323.0, "optB88-vdW": 323.0}, {"member": "Co2(CO)8", "note": "None up to 923 K in RPBE. Any metal from the precursor by itself grows at this compound face's rates, though it would soon cover the face, so such growth may be false. The precursor's carbon has no sink in the model's main runs, so any that stays shuts the face, and limits the growth by assumption. A lack of deposition by the precursor alone, or a window's upper end, is therefore no sign that it's stable. In the other limit, if its carbon can also become graphite with no barrier, which may be too easy, the precursor alone first goes on depositing at 75 °C in rev-vdW-DF2. Only bare C atoms and chains become graphite, so any other fragments can jam the face, and delay that by over 100 K.", "rev-vdW-DF2": 848.0, "r²SCAN+rVV10": 898.0, "optB88-vdW": 823.0}, {"member": "CoCp(CO)2", "note": "Perhaps lower in rev-vdW-DF2, r²SCAN+rVV10 and optB88-vdW. The precursor's carbon has no sink in the model's main runs, so any that stays shuts the face, and limits the growth by assumption. A lack of deposition by the precursor alone, or a window's upper end, is therefore no sign that it's stable. In the other limit, if its carbon can also become graphite with no barrier, which may be too easy, the precursor alone first goes on depositing at 350 °C in rev-vdW-DF2. Only bare C atoms and chains become graphite, so any other fragments can jam the face, and delay that by over 100 K.", "rev-vdW-DF2": 323.0, "r²SCAN+rVV10": 323.0, "optB88-vdW": 323.0, "RPBE": 448.0}, {"member": "CoCp2", "note": "None up to 923 K in RPBE. Perhaps lower in rev-vdW-DF2, r²SCAN+rVV10 and optB88-vdW. The precursor's carbon has no sink in the model's main runs, so any that stays shuts the face, and limits the growth by assumption. A lack of deposition by the precursor alone, or a window's upper end, is therefore no sign that it's stable. In the other limit, if its carbon can also become graphite with no barrier, which may be too easy, the precursor alone first goes on depositing at 325 °C in rev-vdW-DF2. Only bare C atoms and chains become graphite, so any other fragments can jam the face, and delay that by over 100 K.", "rev-vdW-DF2": 323.0, "r²SCAN+rVV10": 323.0, "optB88-vdW": 323.0}], "agreement": {"margin": 25.0, "all methods but RPBE": {"on_each_member's_sign": {"agree": 11, "disagree": 0}, "on_each_pair's_order": {"agree": 10, "disagree": 0, "too_close_to_tell": 45}}, "all methods": {"on_each_member's_sign": {"agree": 11, "disagree": 0}, "on_each_pair's_order": {"agree": 10, "disagree": 0, "too_close_to_tell": 45}}, "r²SCAN+rVV10 against rev-vdW-DF2": {"on_each_member's_sign": {"agree": 11, "disagree": 0}, "on_each_pair's_order": {"agree": 10, "disagree": 0, "too_close_to_tell": 45}, "mean_difference": 4.55, "mean_absolute_difference_as_percent_of_the_mean_size": 1.2, "mean_absolute_difference_in_changes_between_members_as_percent_of_their_mean_size": 9.5}, "optB88-vdW against rev-vdW-DF2": {"on_each_member's_sign": {"agree": 11, "disagree": 0}, "on_each_pair's_order": {"agree": 10, "disagree": 0, "too_close_to_tell": 45}, "mean_difference": -2.27, "mean_absolute_difference_as_percent_of_the_mean_size": 0.6, "mean_absolute_difference_in_changes_between_members_as_percent_of_their_mean_size": 4.8}, "RPBE against rev-vdW-DF2": {"on_each_member's_sign": {"agree": 2, "disagree": 0}, "on_each_pair's_order": {"agree": 0, "disagree": 0, "too_close_to_tell": 1}, "mean_difference": 62.5, "mean_absolute_difference_as_percent_of_the_mean_size": 19.3, "mean_absolute_difference_in_changes_between_members_as_percent_of_their_mean_size": null}}}, {"quantity": "the lowest temperature at which the precursor by itself goes on depositing if its carbon can also become graphite with no barrier, in K", "methods_and_checks": ["Our own mean-field simulations of thermal ALD on one face of the film, every 25 °C from 50 to 650 °C, with rate constants from plane-wave DFT: rev-vdW-DF2's structures and vibrations, and each functional's single points. Doses are 10 Pa of the precursor for 2 s and 100 Pa of each co-reactant for 10 s. optB88-vdW is close kin to rev-vdW-DF2, and RPBE has no dispersion, which can give a molecule a false barrier to landing. The model has only the film's own surface and buries free carbon only where a quantity says so, so it can miss the decomposition that ends a real window. It assumes that by-products never return, so that an uphill cycle can run, that a dose of Si or B limits itself, and that just one layer of a compound film can react in a cycle, and mixes freely. It also assumes that H and a co-reactant's own species don't crowd the precursor's, though in DFT's layers they do. Many windows rest on that, so a note gives rev-vdW-DF2's value with shared crowding where it differs. Each cycle has its own list of steps, whose choice can change a carbon-bearing precursor's growth hundreds of times, and decide whether there is any. A full layer can jam, since a step's products need their whole size in it, which can give a false lack of growth. Growth can be very sensitive to those sizes: making one residue 7% smaller cut one cycle's a hundredfold, and giving fragments that differ only in H their own sizes, in place of one, moved some onsets by over 200 K, in several functionals alike. Growth counts as the film's where it's near its composition, the precursor doesn't go on depositing with its residues, and no one foreign solid stays favoured, with over one atom a nm² of its foreign elements on the face, through all the doses (in unlimited growth, the precursor's) of the last cycle, or of most of the last ones where they swing. One usually is after some dose, so a real film may be impure. Growth doesn't count as self-limited where a longer dose of the precursor, or of a co-reactant with Al or Zn, was found to raise the deposit steeply, to several layers. All four functionals put every checked deposition from a halide, a carbonyl or RuO4 too far uphill, by about half of its enthalpy's mean size, so a lack of growth, or etching, may be false even where they agree. This model missed our pass mark against published processes (70% of each outcome right, and temperatures within 50 K, better than guessing their median and 75% in order). So did an earlier version, whose cases guided its changes. It ran at its own doses, on flat faces, and is fitted to no case, but wasn't built blind to any. Growth counted, self-limited or not, at any temperature that the paper tried, unless one foreign solid stayed favoured. The figures are rev-vdW-DF2's. Its new cases are too few for a pass. Of 6 processes that grew the metal, it grew it in 3, but all of those are just old cases with one more dose. In 6 that grew an oxide or a nitride, it grew no metal, but nothing else either. For 7 precursors, its temperatures of decomposition were a mean 219 K from the published ones (42% of the absolute temperature; +162 K with its sign), or 120 K (23%; +40 K) if their carbon can become graphite, against 85 K for guessing their median. Many of the published ones are only upper bounds, and one is disputed. On the old cases, which are no test of the changes, it grew the metal in 19 of the 24 that did (RPBE in 4, and rev-vdW-DF2 in 2 if every adsorbate crowds every other), and wrongly in 3 of the 11 that didn't. It was off by 78 K (16%; +58 K) in 18 lowest reported temperatures of growth, against 47 K for guessing, and by 267 K (50%; +255 K) in 8 of decomposition, or 126 K (24%; +37 K) with graphite, against 86 K. Temperatures outside 50 to 650 °C count as those ends, and without graphite 9 of the 15 precursors didn't decompose below 650 °C. Most of the processes that grew the metal burn the ligands of Ru, Rh or Ir, and none confirms the model's growth from a chloride, or of a silicide or an aluminide. The model also missed our pass mark on published processes for Co, Cu, Ni, Pt, W and four nitrides, with no silicide or aluminide among them. They were listed beforehand, but the model was then changed after runs on closely related cycles, and a few weren't calculated. In rev-vdW-DF2 it grew the metal in 13 of 15 that did (7 if every adsorbate crowds every other, and 4 in RPBE), though two of those were only a Cu precursor's own decomposition. The count stayed at 13 until more of nitrogen's steps were added, which made it 14, but that came after these results had been seen, so the gain is no test. It grew the metal in just 2 of 12 more that had been set aside as poorer tests. It grew a conducting nitride in 2 of 10 that did, and only from 450 °C. Of 28 that gave an oxide, another nitride or nothing, it wrongly grew the conductor in 11 (4 with that crowding), and nothing in 14. With O₂ or O₃ as the only co-reactant, all 12 processes of Co, Cu, Ni and W really gave oxides, but it gave the metal in 7. It was off by a mean 122 K (23% of the absolute temperature; +89 K with its sign) in 11 lowest reported temperatures of growth, most of all on the nitrides, against 79 K for guessing their median. In 11 temperatures of decomposition, many only bounds and none on Cu or Ni, it was off by 264 K (51%; +264 K), or 135 K (26%; +84 K) with graphite, against 66 K. Those figures count as 650 °C the 2 that didn't grow below that, and the 7 that didn't decompose (1 with graphite)."], "members": [{"member": "Co(CH2CHCH2)(CO)3", "note": "No temperature can be given in RPBE. With shared crowding, 448 K. Any metal from the precursor by itself grows at this compound face's rates, though it would soon cover the face, so such growth may be false. The precursor's carbon has no sink in the model's main runs, so any that stays shuts the face, and limits the growth by assumption. A lack of deposition by the precursor alone, or a window's upper end, is therefore no sign that it's stable. In the other limit, if its carbon can also become graphite with no barrier, which may be too easy, the precursor alone first goes on depositing at 150 °C in rev-vdW-DF2. Only bare C atoms and chains become graphite, so any other fragments can jam the face, and delay that by over 100 K.", "rev-vdW-DF2": 423.0, "r²SCAN+rVV10": 473.0, "optB88-vdW": 398.0}, {"member": "Co(CO)3(NO)", "note": "No temperature can be given in rev-vdW-DF2, r²SCAN+rVV10 and optB88-vdW. Any metal from the precursor by itself grows at this compound face's rates, though it would soon cover the face, so such growth may be false. The precursor's carbon has no sink in the model's main runs, so any that stays shuts the face, and limits the growth by assumption. A lack of deposition by the precursor alone, or a window's upper end, is therefore no sign that it's stable. In the other limit, if its carbon can also become graphite with no barrier, which may be too easy, the precursor alone still stops up to 650 °C in rev-vdW-DF2. Other residues, or fragments that don't reach bare C, can still shut the face, so that is no sign of stability either. Near or below the simulated amounts of N*, DFT's layers rebuild the face or react, so their saturation is unsure, and a real face may go on reacting.", "RPBE": 848.0}, {"member": "Co(EtCp)2", "note": "No temperature can be given in RPBE. The precursor's carbon has no sink in the model's main runs, so any that stays shuts the face, and limits the growth by assumption. A lack of deposition by the precursor alone, or a window's upper end, is therefore no sign that it's stable. In the other limit, if its carbon can also become graphite with no barrier, which may be too easy, the precursor alone first goes on depositing at 550 °C in rev-vdW-DF2. Only bare C atoms and chains become graphite, so any other fragments can jam the face, and delay that by over 100 K.", "rev-vdW-DF2": 823.0, "r²SCAN+rVV10": 823.0, "optB88-vdW": 798.0}, {"member": "Co(Me-amd)2", "note": "No temperature can be given in RPBE. With shared crowding, 473 K. The precursor's carbon has no sink in the model's main runs, so any that stays shuts the face, and limits the growth by assumption. A lack of deposition by the precursor alone, or a window's upper end, is therefore no sign that it's stable. In the other limit, if its carbon can also become graphite with no barrier, which may be too easy, the precursor alone first goes on depositing at 150 °C in rev-vdW-DF2. Only bare C atoms and chains become graphite, so any other fragments can jam the face, and delay that by over 100 K. Each functional takes free Co(Me-amd)2 at its own lowest spin, with 1 unpaired electron in rev-vdW-DF2, but 3 in r²SCAN+rVV10. On the face they all began from rev-vdW-DF2's spin, so one that favours another may bind it too weakly, by up to several tenths of an eV.", "rev-vdW-DF2": 423.0, "r²SCAN+rVV10": 498.0, "optB88-vdW": 423.0}, {"member": "Co(acac)2", "note": "No temperature can be given in r²SCAN+rVV10 and RPBE. The precursor's carbon has no sink in the model's main runs, so any that stays shuts the face, and limits the growth by assumption. A lack of deposition by the precursor alone, or a window's upper end, is therefore no sign that it's stable. In the other limit, if its carbon can also become graphite with no barrier, which may be too easy, the precursor alone first goes on depositing at 600 °C in rev-vdW-DF2. Only bare C atoms and chains become graphite, so any other fragments can jam the face, and delay that by over 100 K. Each functional takes free Co(acac)2 at its own lowest spin, with 1 unpaired electron in rev-vdW-DF2, but 3 in r²SCAN+rVV10. On the face they all began from rev-vdW-DF2's spin, so one that favours another may bind it too weakly, by up to several tenths of an eV.", "rev-vdW-DF2": 873.0, "optB88-vdW": 923.0}, {"member": "Co(acac)3", "note": "No temperature can be given in RPBE. With shared crowding, 848 K. The precursor's carbon has no sink in the model's main runs, so any that stays shuts the face, and limits the growth by assumption. A lack of deposition by the precursor alone, or a window's upper end, is therefore no sign that it's stable. In the other limit, if its carbon can also become graphite with no barrier, which may be too easy, the precursor alone first goes on depositing at 550 °C in rev-vdW-DF2. Only bare C atoms and chains become graphite, so any other fragments can jam the face, and delay that by over 100 K.", "rev-vdW-DF2": 823.0, "r²SCAN+rVV10": 898.0, "optB88-vdW": 873.0}, {"member": "Co(iPr-amd)2", "note": "No temperature can be given in r²SCAN+rVV10 and RPBE. As the precursor lands, a ligand already lets go of much of its hold on the metal, so its binding includes that, and its first barriers aren't those of the whole molecule. Whether a search finds such a form is partly chance, and can make similar precursors' binding differ by over 2 eV. The precursor's carbon has no sink in the model's main runs, so any that stays shuts the face, and limits the growth by assumption. A lack of deposition by the precursor alone, or a window's upper end, is therefore no sign that it's stable. In the other limit, if its carbon can also become graphite with no barrier, which may be too easy, the precursor alone first goes on depositing at 475 °C in rev-vdW-DF2. Only bare C atoms and chains become graphite, so any other fragments can jam the face, and delay that by over 100 K. Each functional takes free Co(iPr-amd)2 at its own lowest spin, with 1 unpaired electron in rev-vdW-DF2, but 3 in r²SCAN+rVV10 and 3 in RPBE. On the face they all began from rev-vdW-DF2's spin, so one that favours another may bind it too weakly, by up to several tenths of an eV.", "rev-vdW-DF2": 748.0, "optB88-vdW": 723.0}, {"member": "Co(iPr-dad)2", "note": "No temperature can be given in RPBE. The precursor's carbon has no sink in the model's main runs, so any that stays shuts the face, and limits the growth by assumption. A lack of deposition by the precursor alone, or a window's upper end, is therefore no sign that it's stable. In the other limit, if its carbon can also become graphite with no barrier, which may be too easy, the precursor alone first goes on depositing at 475 °C in rev-vdW-DF2. Only bare C atoms and chains become graphite, so any other fragments can jam the face, and delay that by over 100 K.", "rev-vdW-DF2": 748.0, "r²SCAN+rVV10": 923.0, "optB88-vdW": 698.0}, {"member": "Co(tmeda)Cl2", "note": "No temperature can be given in RPBE. With shared crowding, 873 K. The precursor's carbon has no sink in the model's main runs, so any that stays shuts the face, and limits the growth by assumption. A lack of deposition by the precursor alone, or a window's upper end, is therefore no sign that it's stable. In the other limit, if its carbon can also become graphite with no barrier, which may be too easy, the precursor alone first goes on depositing at 500 °C in rev-vdW-DF2. Only bare C atoms and chains become graphite, so any other fragments can jam the face, and delay that by over 100 K.", "rev-vdW-DF2": 773.0, "r²SCAN+rVV10": 898.0, "optB88-vdW": 798.0}, {"member": "Co2(CO)8", "note": "Perhaps lower in optB88-vdW and RPBE. Any metal from the precursor by itself grows at this compound face's rates, though it would soon cover the face, so such growth may be false. The precursor's carbon has no sink in the model's main runs, so any that stays shuts the face, and limits the growth by assumption. A lack of deposition by the precursor alone, or a window's upper end, is therefore no sign that it's stable. In the other limit, if its carbon can also become graphite with no barrier, which may be too easy, the precursor alone first goes on depositing at 75 °C in rev-vdW-DF2. Only bare C atoms and chains become graphite, so any other fragments can jam the face, and delay that by over 100 K.", "rev-vdW-DF2": 348.0, "r²SCAN+rVV10": 373.0, "optB88-vdW": 323.0, "RPBE": 323.0}, {"member": "CoCp(CO)2", "note": "With shared crowding, 673 K. The precursor's carbon has no sink in the model's main runs, so any that stays shuts the face, and limits the growth by assumption. A lack of deposition by the precursor alone, or a window's upper end, is therefore no sign that it's stable. In the other limit, if its carbon can also become graphite with no barrier, which may be too easy, the precursor alone first goes on depositing at 350 °C in rev-vdW-DF2. Only bare C atoms and chains become graphite, so any other fragments can jam the face, and delay that by over 100 K.", "rev-vdW-DF2": 623.0, "r²SCAN+rVV10": 598.0, "optB88-vdW": 673.0, "RPBE": 648.0}, {"member": "CoCp2", "note": "No temperature can be given in RPBE. With shared crowding, 648 K. The precursor's carbon has no sink in the model's main runs, so any that stays shuts the face, and limits the growth by assumption. A lack of deposition by the precursor alone, or a window's upper end, is therefore no sign that it's stable. In the other limit, if its carbon can also become graphite with no barrier, which may be too easy, the precursor alone first goes on depositing at 325 °C in rev-vdW-DF2. Only bare C atoms and chains become graphite, so any other fragments can jam the face, and delay that by over 100 K.", "rev-vdW-DF2": 598.0, "r²SCAN+rVV10": 573.0, "optB88-vdW": 623.0}], "agreement": {"margin": 25.0, "all methods but RPBE": {"on_each_member's_sign": {"agree": 11, "disagree": 0}, "on_each_pair's_order": {"agree": 44, "disagree": 2, "too_close_to_tell": 9}}, "all methods": {"on_each_member's_sign": {"agree": 11, "disagree": 0}, "on_each_pair's_order": {"agree": 44, "disagree": 2, "too_close_to_tell": 9}}, "optB88-vdW against rev-vdW-DF2": {"on_each_member's_sign": {"agree": 11, "disagree": 0}, "on_each_pair's_order": {"agree": 47, "disagree": 0, "too_close_to_tell": 8}, "mean_difference": 4.55, "mean_absolute_difference_as_percent_of_the_mean_size": 4.9, "mean_absolute_difference_in_changes_between_members_as_percent_of_their_mean_size": 19.9}, "r²SCAN+rVV10 against rev-vdW-DF2": {"on_each_member's_sign": {"agree": 9, "disagree": 0}, "on_each_pair's_order": {"agree": 28, "disagree": 2, "too_close_to_tell": 6}, "mean_difference": 52.8, "mean_absolute_difference_as_percent_of_the_mean_size": 10.3, "mean_absolute_difference_in_changes_between_members_as_percent_of_their_mean_size": 36.7}, "RPBE against rev-vdW-DF2": {"on_each_member's_sign": {"agree": 2, "disagree": 0}, "on_each_pair's_order": {"agree": 1, "disagree": 0}, "mean_difference": 0.0, "mean_absolute_difference_as_percent_of_the_mean_size": 5.1, "mean_absolute_difference_in_changes_between_members_as_percent_of_their_mean_size": 18.2}}}, {"quantity": "the width of the film's window of self-limited growth up to 400 °C, in K (25 for each temperature in it)", "methods_and_checks": ["Our own mean-field simulations of thermal ALD on one face of the film, every 25 °C from 50 to 650 °C, with rate constants from plane-wave DFT: rev-vdW-DF2's structures and vibrations, and each functional's single points. Doses are 10 Pa of the precursor for 2 s and 100 Pa of each co-reactant for 10 s. optB88-vdW is close kin to rev-vdW-DF2, and RPBE has no dispersion, which can give a molecule a false barrier to landing. The model has only the film's own surface and buries free carbon only where a quantity says so, so it can miss the decomposition that ends a real window. It assumes that by-products never return, so that an uphill cycle can run, that a dose of Si or B limits itself, and that just one layer of a compound film can react in a cycle, and mixes freely. It also assumes that H and a co-reactant's own species don't crowd the precursor's, though in DFT's layers they do. Many windows rest on that, so a note gives rev-vdW-DF2's value with shared crowding where it differs. Each cycle has its own list of steps, whose choice can change a carbon-bearing precursor's growth hundreds of times, and decide whether there is any. A full layer can jam, since a step's products need their whole size in it, which can give a false lack of growth. Growth can be very sensitive to those sizes: making one residue 7% smaller cut one cycle's a hundredfold, and giving fragments that differ only in H their own sizes, in place of one, moved some onsets by over 200 K, in several functionals alike. Growth counts as the film's where it's near its composition, the precursor doesn't go on depositing with its residues, and no one foreign solid stays favoured, with over one atom a nm² of its foreign elements on the face, through all the doses (in unlimited growth, the precursor's) of the last cycle, or of most of the last ones where they swing. One usually is after some dose, so a real film may be impure. Growth doesn't count as self-limited where a longer dose of the precursor, or of a co-reactant with Al or Zn, was found to raise the deposit steeply, to several layers. All four functionals put every checked deposition from a halide, a carbonyl or RuO4 too far uphill, by about half of its enthalpy's mean size, so a lack of growth, or etching, may be false even where they agree. This model missed our pass mark against published processes (70% of each outcome right, and temperatures within 50 K, better than guessing their median and 75% in order). So did an earlier version, whose cases guided its changes. It ran at its own doses, on flat faces, and is fitted to no case, but wasn't built blind to any. Growth counted, self-limited or not, at any temperature that the paper tried, unless one foreign solid stayed favoured. The figures are rev-vdW-DF2's. Its new cases are too few for a pass. Of 6 processes that grew the metal, it grew it in 3, but all of those are just old cases with one more dose. In 6 that grew an oxide or a nitride, it grew no metal, but nothing else either. For 7 precursors, its temperatures of decomposition were a mean 219 K from the published ones (42% of the absolute temperature; +162 K with its sign), or 120 K (23%; +40 K) if their carbon can become graphite, against 85 K for guessing their median. Many of the published ones are only upper bounds, and one is disputed. On the old cases, which are no test of the changes, it grew the metal in 19 of the 24 that did (RPBE in 4, and rev-vdW-DF2 in 2 if every adsorbate crowds every other), and wrongly in 3 of the 11 that didn't. It was off by 78 K (16%; +58 K) in 18 lowest reported temperatures of growth, against 47 K for guessing, and by 267 K (50%; +255 K) in 8 of decomposition, or 126 K (24%; +37 K) with graphite, against 86 K. Temperatures outside 50 to 650 °C count as those ends, and without graphite 9 of the 15 precursors didn't decompose below 650 °C. Most of the processes that grew the metal burn the ligands of Ru, Rh or Ir, and none confirms the model's growth from a chloride, or of a silicide or an aluminide. The model also missed our pass mark on published processes for Co, Cu, Ni, Pt, W and four nitrides, with no silicide or aluminide among them. They were listed beforehand, but the model was then changed after runs on closely related cycles, and a few weren't calculated. In rev-vdW-DF2 it grew the metal in 13 of 15 that did (7 if every adsorbate crowds every other, and 4 in RPBE), though two of those were only a Cu precursor's own decomposition. The count stayed at 13 until more of nitrogen's steps were added, which made it 14, but that came after these results had been seen, so the gain is no test. It grew the metal in just 2 of 12 more that had been set aside as poorer tests. It grew a conducting nitride in 2 of 10 that did, and only from 450 °C. Of 28 that gave an oxide, another nitride or nothing, it wrongly grew the conductor in 11 (4 with that crowding), and nothing in 14. With O₂ or O₃ as the only co-reactant, all 12 processes of Co, Cu, Ni and W really gave oxides, but it gave the metal in 7. It was off by a mean 122 K (23% of the absolute temperature; +89 K with its sign) in 11 lowest reported temperatures of growth, most of all on the nitrides, against 79 K for guessing their median. In 11 temperatures of decomposition, many only bounds and none on Cu or Ni, it was off by 264 K (51%; +264 K), or 135 K (26%; +84 K) with graphite, against 66 K. Those figures count as 650 °C the 2 that didn't grow below that, and the 7 that didn't decompose (1 with graphite)."], "members": [{"member": "Co(CH2CHCH2)(CO)3", "note": "Any metal from the precursor by itself grows at this compound face's rates, though it would soon cover the face, so such growth may be false. The precursor's carbon has no sink in the model's main runs, so any that stays shuts the face, and limits the growth by assumption. A lack of deposition by the precursor alone, or a window's upper end, is therefore no sign that it's stable. In the other limit, if its carbon can also become graphite with no barrier, which may be too easy, the precursor alone first goes on depositing at 150 °C in rev-vdW-DF2. Only bare C atoms and chains become graphite, so any other fragments can jam the face, and delay that by over 100 K.", "rev-vdW-DF2": 0.0, "r²SCAN+rVV10": 0.0, "optB88-vdW": 0.0, "RPBE": 0.0}, {"member": "Co(CO)3(NO)", "note": "Any metal from the precursor by itself grows at this compound face's rates, though it would soon cover the face, so such growth may be false. The precursor's carbon has no sink in the model's main runs, so any that stays shuts the face, and limits the growth by assumption. A lack of deposition by the precursor alone, or a window's upper end, is therefore no sign that it's stable. In the other limit, if its carbon can also become graphite with no barrier, which may be too easy, the precursor alone still stops up to 650 °C in rev-vdW-DF2. Other residues, or fragments that don't reach bare C, can still shut the face, so that is no sign of stability either. Growth counts as self-limited at 500 to 525 °C in RPBE, but may not be saturated, since at up to 100 K less the deposit rises steeply with a longer dose. Near or below the simulated amounts of N*, DFT's layers rebuild the face or react, so their saturation is unsure, and a real face may go on reacting.", "rev-vdW-DF2": 0.0, "r²SCAN+rVV10": 0.0, "optB88-vdW": 0.0, "RPBE": 0.0}, {"member": "Co(EtCp)2", "note": "The precursor's carbon has no sink in the model's main runs, so any that stays shuts the face, and limits the growth by assumption. A lack of deposition by the precursor alone, or a window's upper end, is therefore no sign that it's stable. In the other limit, if its carbon can also become graphite with no barrier, which may be too easy, the precursor alone first goes on depositing at 550 °C in rev-vdW-DF2. Only bare C atoms and chains become graphite, so any other fragments can jam the face, and delay that by over 100 K.", "rev-vdW-DF2": 0.0, "r²SCAN+rVV10": 0.0, "optB88-vdW": 0.0, "RPBE": 0.0}, {"member": "Co(Me-amd)2", "note": "The precursor's carbon has no sink in the model's main runs, so any that stays shuts the face, and limits the growth by assumption. A lack of deposition by the precursor alone, or a window's upper end, is therefore no sign that it's stable. In the other limit, if its carbon can also become graphite with no barrier, which may be too easy, the precursor alone first goes on depositing at 150 °C in rev-vdW-DF2. Only bare C atoms and chains become graphite, so any other fragments can jam the face, and delay that by over 100 K. Each functional takes free Co(Me-amd)2 at its own lowest spin, with 1 unpaired electron in rev-vdW-DF2, but 3 in r²SCAN+rVV10. On the face they all began from rev-vdW-DF2's spin, so one that favours another may bind it too weakly, by up to several tenths of an eV.", "rev-vdW-DF2": 0.0, "r²SCAN+rVV10": 0.0, "optB88-vdW": 0.0, "RPBE": 0.0}, {"member": "Co(acac)2", "note": "The precursor's carbon has no sink in the model's main runs, so any that stays shuts the face, and limits the growth by assumption. A lack of deposition by the precursor alone, or a window's upper end, is therefore no sign that it's stable. In the other limit, if its carbon can also become graphite with no barrier, which may be too easy, the precursor alone first goes on depositing at 600 °C in rev-vdW-DF2. Only bare C atoms and chains become graphite, so any other fragments can jam the face, and delay that by over 100 K. Each functional takes free Co(acac)2 at its own lowest spin, with 1 unpaired electron in rev-vdW-DF2, but 3 in r²SCAN+rVV10. On the face they all began from rev-vdW-DF2's spin, so one that favours another may bind it too weakly, by up to several tenths of an eV.", "rev-vdW-DF2": 0.0, "r²SCAN+rVV10": 0.0, "optB88-vdW": 0.0, "RPBE": 0.0}, {"member": "Co(acac)3", "note": "The precursor's carbon has no sink in the model's main runs, so any that stays shuts the face, and limits the growth by assumption. A lack of deposition by the precursor alone, or a window's upper end, is therefore no sign that it's stable. In the other limit, if its carbon can also become graphite with no barrier, which may be too easy, the precursor alone first goes on depositing at 550 °C in rev-vdW-DF2. Only bare C atoms and chains become graphite, so any other fragments can jam the face, and delay that by over 100 K.", "rev-vdW-DF2": 0.0, "r²SCAN+rVV10": 0.0, "optB88-vdW": 0.0, "RPBE": 0.0}, {"member": "Co(iPr-amd)2", "note": "As the precursor lands, a ligand already lets go of much of its hold on the metal, so its binding includes that, and its first barriers aren't those of the whole molecule. Whether a search finds such a form is partly chance, and can make similar precursors' binding differ by over 2 eV. The precursor's carbon has no sink in the model's main runs, so any that stays shuts the face, and limits the growth by assumption. A lack of deposition by the precursor alone, or a window's upper end, is therefore no sign that it's stable. In the other limit, if its carbon can also become graphite with no barrier, which may be too easy, the precursor alone first goes on depositing at 475 °C in rev-vdW-DF2. Only bare C atoms and chains become graphite, so any other fragments can jam the face, and delay that by over 100 K. Each functional takes free Co(iPr-amd)2 at its own lowest spin, with 1 unpaired electron in rev-vdW-DF2, but 3 in r²SCAN+rVV10 and 3 in RPBE. On the face they all began from rev-vdW-DF2's spin, so one that favours another may bind it too weakly, by up to several tenths of an eV.", "rev-vdW-DF2": 0.0, "r²SCAN+rVV10": 0.0, "optB88-vdW": 0.0, "RPBE": 0.0}, {"member": "Co(iPr-dad)2", "note": "The precursor's carbon has no sink in the model's main runs, so any that stays shuts the face, and limits the growth by assumption. A lack of deposition by the precursor alone, or a window's upper end, is therefore no sign that it's stable. In the other limit, if its carbon can also become graphite with no barrier, which may be too easy, the precursor alone first goes on depositing at 475 °C in rev-vdW-DF2. Only bare C atoms and chains become graphite, so any other fragments can jam the face, and delay that by over 100 K.", "rev-vdW-DF2": 0.0, "r²SCAN+rVV10": 0.0, "optB88-vdW": 0.0, "RPBE": 0.0}, {"member": "Co(tmeda)Cl2", "note": "The precursor's carbon has no sink in the model's main runs, so any that stays shuts the face, and limits the growth by assumption. A lack of deposition by the precursor alone, or a window's upper end, is therefore no sign that it's stable. In the other limit, if its carbon can also become graphite with no barrier, which may be too easy, the precursor alone first goes on depositing at 500 °C in rev-vdW-DF2. Only bare C atoms and chains become graphite, so any other fragments can jam the face, and delay that by over 100 K.", "rev-vdW-DF2": 0.0, "r²SCAN+rVV10": 0.0, "optB88-vdW": 0.0, "RPBE": 0.0}, {"member": "Co2(CO)8", "note": "Any metal from the precursor by itself grows at this compound face's rates, though it would soon cover the face, so such growth may be false. The precursor's carbon has no sink in the model's main runs, so any that stays shuts the face, and limits the growth by assumption. A lack of deposition by the precursor alone, or a window's upper end, is therefore no sign that it's stable. In the other limit, if its carbon can also become graphite with no barrier, which may be too easy, the precursor alone first goes on depositing at 75 °C in rev-vdW-DF2. Only bare C atoms and chains become graphite, so any other fragments can jam the face, and delay that by over 100 K.", "rev-vdW-DF2": 0.0, "r²SCAN+rVV10": 0.0, "optB88-vdW": 0.0, "RPBE": 0.0}, {"member": "CoCl2", "note": "For this halide the functionals may err downhill. rev-vdW-DF2's enthalpy of 1/2 [CoCl2]2(g) → Co(s) + Cl2(g) at 25 °C is 0.99 eV, 40% under ωB97M-V's 1.66 (which uses the metal's measured sublimation), and optB88-vdW's is near it. So their growth, above all by the precursor alone, may be false or begin too cold. Any metal from the precursor by itself grows at this compound face's rates, though it would soon cover the face, so such growth may be false. In rev-vdW-DF2 CoCl2's dose is over 10,000 times its vapour pressure at 50 to 225 °C, so it would probably just condense there. The model doesn't let it, so any growth there may be false. Near or below the simulated amounts of Cl*, DFT's layers rebuild the face or react, so their saturation is unsure, and a real face may go on reacting.", "rev-vdW-DF2": 0.0, "r²SCAN+rVV10": 0.0, "optB88-vdW": 0.0, "RPBE": 0.0}, {"member": "CoCp(CO)2", "note": "The precursor's carbon has no sink in the model's main runs, so any that stays shuts the face, and limits the growth by assumption. A lack of deposition by the precursor alone, or a window's upper end, is therefore no sign that it's stable. In the other limit, if its carbon can also become graphite with no barrier, which may be too easy, the precursor alone first goes on depositing at 350 °C in rev-vdW-DF2. Only bare C atoms and chains become graphite, so any other fragments can jam the face, and delay that by over 100 K. At 325 °C in r²SCAN+rVV10; 400 °C in optB88-vdW the cycles don't settle, but swing, and their mean is given. Such swings need the model's uniform layer, and may not be real.", "rev-vdW-DF2": 0.0, "r²SCAN+rVV10": 0.0, "optB88-vdW": 0.0, "RPBE": 0.0}, {"member": "CoCp2", "note": "The precursor's carbon has no sink in the model's main runs, so any that stays shuts the face, and limits the growth by assumption. A lack of deposition by the precursor alone, or a window's upper end, is therefore no sign that it's stable. In the other limit, if its carbon can also become graphite with no barrier, which may be too easy, the precursor alone first goes on depositing at 325 °C in rev-vdW-DF2. Only bare C atoms and chains become graphite, so any other fragments can jam the face, and delay that by over 100 K.", "rev-vdW-DF2": 0.0, "r²SCAN+rVV10": 0.0, "optB88-vdW": 0.0, "RPBE": 0.0}, {"member": "CoH(PF3)4", "note": "Any metal from the precursor by itself grows at this compound face's rates, though it would soon cover the face, so such growth may be false. AlCl2F or AlF leaves as fast as its vapour pressure in the model allows at 275 °C in rev-vdW-DF2; 175 °C in r²SCAN+rVV10; 150 °C in optB88-vdW. That rate is an upper bound, and the pressure can be several powers of ten off, so any etching, onset or end of growth there is unsure.", "rev-vdW-DF2": 0.0, "r²SCAN+rVV10": 0.0, "optB88-vdW": 0.0, "RPBE": 0.0}], "agreement": {"margin": 25.0, "all methods but RPBE": {"on_each_member's_sign": {"agree": 0, "disagree": 0, "too_close_to_tell": 14}, "on_each_pair's_order": {"agree": 0, "disagree": 0, "too_close_to_tell": 91}}, "all methods": {"on_each_member's_sign": {"agree": 0, "disagree": 0, "too_close_to_tell": 14}, "on_each_pair's_order": {"agree": 0, "disagree": 0, "too_close_to_tell": 91}}, "r²SCAN+rVV10 against rev-vdW-DF2": {"on_each_member's_sign": {"agree": 0, "disagree": 0, "too_close_to_tell": 14}, "on_each_pair's_order": {"agree": 0, "disagree": 0, "too_close_to_tell": 91}, "mean_difference": 0.0, "mean_absolute_difference_as_percent_of_the_mean_size": null, "mean_absolute_difference_in_changes_between_members_as_percent_of_their_mean_size": null}, "optB88-vdW against rev-vdW-DF2": {"on_each_member's_sign": {"agree": 0, "disagree": 0, "too_close_to_tell": 14}, "on_each_pair's_order": {"agree": 0, "disagree": 0, "too_close_to_tell": 91}, "mean_difference": 0.0, "mean_absolute_difference_as_percent_of_the_mean_size": null, "mean_absolute_difference_in_changes_between_members_as_percent_of_their_mean_size": null}, "RPBE against rev-vdW-DF2": {"on_each_member's_sign": {"agree": 0, "disagree": 0, "too_close_to_tell": 14}, "on_each_pair's_order": {"agree": 0, "disagree": 0, "too_close_to_tell": 91}, "mean_difference": 0.0, "mean_absolute_difference_as_percent_of_the_mean_size": null, "mean_absolute_difference_in_changes_between_members_as_percent_of_their_mean_size": null}}}]}